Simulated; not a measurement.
{"series": "Adsorption of Ti(OiPr)4 on rutile TiO₂(110)", "what_changes": "how the surface is ended", "about": "These values are gathered from the members' own records, and the series may have further members that aren't given here. A pair of members is compared in the methods that have both. The methods disagree on it if two put it in opposite orders, each by more than any stated margin, and it's otherwise too close to tell if one is within that margin. Signs are counted likewise. A percentage is null where the mean size is within the margin. Agreement between methods doesn't show that they're right.", "quantities": [{"quantity": "adsorption energy, in eV", "methods_and_checks": ["Plane-wave PAW DFT, with one adsorbate in a periodic slab's cell. A learned potential proposed the poses, r²SCAN+rVV10 relaxed the best, and the other functionals took its lowest structure, which they relaxed again on metals and left as it was elsewhere, so another form may be lower in them. Each value is for the lowest structure found in which the adsorbate stays whole, counted from the clean slab and the free adsorbate, and is negative for binding. A member that reacted in every start, or in effect in its lowest structure, is missing. Reactions weren't searched for and no barrier was calculated, so a member with no remark on a lower product may be only metastable too. Members can also differ in their cell, as each one's coverage shows, and unlike surfaces in their slab's thickness and in how fully they're ended."], "members": [{"member": "bare rutile TiO₂(110)", "note": "0.7 per nm²; O bonded to the surface's Ti at 2.13 Å; the search also met a lower product of a reaction, at -3.27 eV in r²SCAN+rVV10; its class is unchecked against measurements", "r²SCAN+rVV10": -2.67, "rev-vdW-DF2": -2.17, "RPBE-D3": -2.17, "HSE06-D3": -2.86, "ωB97M-V": -2.83}, {"member": "chlorinated rutile TiO₂(110), with 2.6 terminal Cl and 2.6 bridging Cl per nm²", "note": "0.4 per nm²; O bonded to the surface's Ti at 1.90 Å, with 1 Ti–O bond much stretched, with 1 Ti–Cl bond of the slab opened; its class is unchecked against measurements; its own record has a doubt", "r²SCAN+rVV10": -1.73, "rev-vdW-DF2": -1.37, "RPBE-D3": -1.39, "HSE06-D3": -1.88, "ωB97M-V": -1.92}, {"member": "fluorinated rutile TiO₂(110), with 5.2 terminal F and 5.2 bridging F per nm²", "note": "0.7 per nm²; O bonded to the surface's Ti at 1.97 Å, with 1 Ti–O bond much stretched; counted from a metastable form of the clean slab; the search also met a lower product of a reaction, at -1.80 eV in r²SCAN+rVV10; its class is unchecked against measurements; its own record has a doubt", "r²SCAN+rVV10": -1.01, "rev-vdW-DF2": -0.69, "RPBE-D3": -0.71, "HSE06-D3": -0.95, "ωB97M-V": -0.96}], "agreement": {"margin": 0.05, "all methods": {"on_each_member's_sign": {"agree": 3, "disagree": 0}, "on_each_pair's_order": {"agree": 3, "disagree": 0}}, "rev-vdW-DF2 against r²SCAN+rVV10": {"on_each_member's_sign": {"agree": 3, "disagree": 0}, "on_each_pair's_order": {"agree": 3, "disagree": 0}, "mean_difference": 0.393, "mean_absolute_difference_as_percent_of_the_mean_size": 21.8, "mean_absolute_difference_in_changes_between_members_as_percent_of_their_mean_size": 10.8}, "RPBE-D3 against r²SCAN+rVV10": {"on_each_member's_sign": {"agree": 3, "disagree": 0}, "on_each_pair's_order": {"agree": 3, "disagree": 0}, "mean_difference": 0.38, "mean_absolute_difference_as_percent_of_the_mean_size": 21.1, "mean_absolute_difference_in_changes_between_members_as_percent_of_their_mean_size": 12.0}, "HSE06-D3 against r²SCAN+rVV10": {"on_each_member's_sign": {"agree": 3, "disagree": 0}, "on_each_pair's_order": {"agree": 3, "disagree": 0}, "mean_difference": -0.0933, "mean_absolute_difference_as_percent_of_the_mean_size": 7.4, "mean_absolute_difference_in_changes_between_members_as_percent_of_their_mean_size": 15.1}, "ωB97M-V against r²SCAN+rVV10": {"on_each_member's_sign": {"agree": 3, "disagree": 0}, "on_each_pair's_order": {"agree": 3, "disagree": 0}, "mean_difference": -0.1, "mean_absolute_difference_as_percent_of_the_mean_size": 7.4, "mean_absolute_difference_in_changes_between_members_as_percent_of_their_mean_size": 14.5}}}]}